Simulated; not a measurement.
{"film": "amorphous In–Ga–Zn oxide (In:Ga:Zn = 1:1:2)", "defect": "an oxygen vacancy", "series": "Oxygen vacancies in amorphous In–Ga–Zn oxide (In:Ga:Zn = 1:1:2), from site to site", "method": "Plane-wave PAW DFT in our DFT code, at the one k-point (¼, ¼, ¼) and at the film's own fixed lattice. r²SCAN found the structures, with the middle of a smooth cutoff at 330 eV in the searches and then at 540 eV. HSE06, DD-PBE0 and HISS are single points at those structures, at 510 eV. DD-PBE0 has 1/ε∞ = 0.28 of exact exchange, by the film's calculated ε∞, and HISS is a double range-separated hybrid. An even number of electrons was relaxed without spin, and then tested for a lower magnetic state in r²SCAN, but in the hybrids only at saddles with a narrow gap. \"HSE06, relaxed\" is no single point, but has each structure converged again in HSE06. At each charge DFT relaxed starting structures about the site, and for a full shell that stayed there a learned potential proposed more. The lowest form at the site was taken, which needn't be the lowest in the cell. Where hops were searched, it then settled, step by step, into any lower minimum that it reaches with its electrons kept, either over less than 0.2 eV or, if that minimum is no hop away, by a way no higher than its lowest hop. Values are for the settled form unless they say otherwise. A vacancy lies at that O site of the perfect film which is left over when all O are matched to those by the least movement, so it can move while trapped electrons stay on some of the same metals. An ionised one often settles at another site, and its main level then includes that move. Annealing, which wasn't done, would let an ionised one find lower sites and the glass close up further about it, and so raise its levels. A hop moves an O or H by over 1.5 Å to another site, or changes what an H is bonded to. It keeps any trapped electrons at every minimum and saddle on its way, and in r²SCAN has a barrier back of at least 0.15 eV. Its barrier is r²SCAN's highest saddle over the start, with no zero-point energy or correction for images. Where it has several, those within 0.1 eV of that one were tested too, and some lower ones, as where its prefactor is large. Its rate adds the waiting time over any of them that lengthens the wait by a quarter or more in some method. An untested one may still be the slowest. A rate is along that one way, and counts no time in any minimum but the start. A hop's end may fall further. A single hop may be undone, so these aren't the activation energies of diffusion. Climbing-image nudged elastic bands (NEBs) ran towards the likeliest neighbouring minima. A saddle was sought at each hump, and any that converged was relaxed down both sides, until saddles, or NEBs with no hump, joined the two ends, or a few rounds had run. The lowest hops found are given, with each sort of end in turn. Rates are from harmonic transition-state theory with quantum modes and no thermal expansion, times Skodje and Truhlar's tunnelling factor for a parabolic barrier. A prefactor is one saddle's rate divided by exp(−barrier/kT), so it includes the zero-point energy, which the barrier leaves out. Every method's rate has r²SCAN's prefactor, in which any other mode within 15 cm⁻¹ of zero counts as 15. The modes are the whole cell's, at the lower cutoff. Structures and charges are r²SCAN's. In, Ga and Zn count as bonded to O within 2.65, 2.35 and 2.5 Å, and to H within 2.45, 2.2 and 2.25. A bond to O is broken or made if it passes that by 0.15 Å on both sides. Coordinates are in Å from the O, the vacant site, the H or the middle of two H.", "film's_making": "The film is modelled by 8 cubic, periodic and stoichiometric cells of 162 atoms, with no surface and no hydrogen of their own. A learned potential cooled each from a melt, at 30 K/ps from 1,900 to 700 K, at no pressure. Most compositions were cooled more slowly, but those like this one then tend to crystallise. r²SCAN relaxed the cells to zero pressure, though a cube keeps a shear stress of about 1 GPa, and aged them: it put a vacancy (neutral, and +2) or a proton at each O, or a hydride beside each metal atom, relaxed, undid that and relaxed again, and kept any form that was over 0.04 eV lower with no O–O or metal–metal bond. A wider search can still find lower ones. A sputtered or ALD film isn't made so, and its structure may differ.", "known_errors": "At 34 sites r²SCAN's search was repeated with twice the effort and another seed. Of their 50 lowest barriers, 37 stayed within 0.05 eV. The rest moved by a median of 24%, and three several-fold, mostly as the defect began in another form. At the full cutoff and with opposite finite differences, 12 hops' r²SCAN prefactors moved by 0.08 of a decade (root mean square; 20%), but the harmonic approximation itself wasn't tested. Converged again in cells eight times as large, in r²SCAN at the lower cutoff, 61 barriers moved by 0.10 eV (root mean square; 12% of their mean), and most where the defect rearranges the film widely. Nine more had saddles whose filled level lay over r²SCAN's conduction edge or within 0.3 eV of it, and at least four of those ionised. Even with their electrons kept at the defect, the nine fell by 25% on average (17% in HSE06 at those structures), and two by over 75%. At the same structures, 31 r²SCAN barriers differed in VASP by 0.05 eV (root mean square; 6%). Against the RPA at the same structures, 36 barriers of defects with H were on average 12% lower in r²SCAN, and 7 to 8% in HSE06 and DD-PBE0, while HISS's scattered by 12%. For 24 of bare vacancies, the root mean square difference was 5% in HSE06 and DD-PBE0, 10% in r²SCAN and 14% in HISS. ", "lab_check": "We found no measured barrier or rate that is known to be this defect's, so these values are unchecked. Models of films' anneals and transistors' drift that were built on like calculations have missed their tests against measurements.", "cell": {"atoms": "In18 Ga18 Zn36 O90", "side_Å": 12.61, "film's_density_g/cm³": 5.67}, "site": "cell 3, site 87 (Ga2Zn), an O that was chosen at random, apart from its cell's others", "charges": [{"charge": "+2", "start": {"vacant_O_site_in_the_perfect_film": {"its_metals_(and_how_many_O_each_has)": "Ga at 1.84 Å (4 O), Ga at 1.86 Å (5 O), Zn at 2.04 Å (4 O)", "Bader_charge_e": -1.31, "electron's_potential_energy_over_the_mean_at_O_eV": -0.14}}, "search": "12 relaxations at neighbouring places, 26 NEBs and 33 saddles", "hops": [{"hop": "the vacancy moves", "saddles_on_the_way": 4, "film's_change": {"furthest_move": "O by 2.37 Å", "move_over_0.5_Å": "5 O, 7 Zn, 1 In and 1 Ga", "bonds_broken": "3 In–O, 2 Ga–O and 8 Zn–O", "bonds_made": "3 In–O, 2 Ga–O and 3 Zn–O"}, "saddle": {"its_unstable_mode_moves_most": "O", "moving_O's_metals": "Ga at 1.81 Å (4 O), Zn at 1.91 Å (4 O), In at 2.13 Å (5 O)", "atoms_within_3.5_Å_of_the_moving_O_xyz": "O 0.00 0.00 0.00; Ga 0.53 -0.56 -1.64; Zn -0.77 1.47 0.94; In -0.71 -1.50 1.33; O -1.50 0.25 2.20; O -1.06 -0.63 -2.52; O 1.31 -2.19 -1.24; O 1.30 -1.80 2.11; O 1.92 0.25 -2.55; In 2.54 -1.94 0.48; In -2.94 -0.46 -1.51", "imaginary_wavenumber_cm⁻¹": 52}, "end": {"metals_about_the_emptied_site": "GaZn3"}, "end_over_the_start_eV": {"r²SCAN": -0.75, "HSE06": -0.65, "DD-PBE0": -0.63, "HISS": -0.65, "HSE06, relaxed": -0.64}, "barrier_eV": {"r²SCAN": 0.59, "HSE06": 0.6, "DD-PBE0": 0.59, "HISS": 0.48, "HSE06, relaxed": 0.63}, "barrier's_range_across_methods": {"eV": 0.14, "percent_of_their_mean": 25}, "zero-point_change_eV": 0.06, "rates": {"100 °C": {"prefactor_THz": 1.0, "log10_of_the_rate_per_second": {"r²SCAN": 4.1, "HSE06": 3.9, "DD-PBE0": 4.0, "HISS": 5.5, "HSE06, relaxed": 3.6}, "range_in_decades": 1.9}, "250 °C": {"prefactor_THz": 1.4, "log10_of_the_rate_per_second": {"r²SCAN": 6.5, "HSE06": 6.3, "DD-PBE0": 6.5, "HISS": 7.5, "HSE06, relaxed": 6.1}, "range_in_decades": 1.4}, "400 °C": {"prefactor_THz": 1.7, "log10_of_the_rate_per_second": {"r²SCAN": 7.8, "HSE06": 7.7, "DD-PBE0": 7.8, "HISS": 8.6, "HSE06, relaxed": 7.5}, "range_in_decades": 1.1}}}, {"hop": "the vacancy moves", "saddles_on_the_way": 2, "film's_change": {"furthest_move": "O by 2.68 Å", "move_over_0.5_Å": "4 O and 3 Ga", "bonds_broken": "1 In–O, 4 Ga–O and 3 Zn–O", "bonds_made": "1 In–O, 4 Ga–O and 3 Zn–O"}, "saddle": {"its_unstable_mode_moves_most": "O", "moving_O's_metals": "Ga at 1.80 Å (4 O), Ga at 1.83 Å (4 O)", "atoms_within_3.5_Å_of_the_moving_O_xyz": "O 0.00 0.00 0.00; Ga -1.26 -1.26 -0.24; Ga 0.46 1.73 -0.35; Zn 2.48 -0.98 -0.54; O 2.23 1.77 0.31; O 0.30 1.86 -2.17; O -0.28 -2.87 -0.01; O 2.39 -1.14 1.29; O -0.05 -1.58 -2.57; O -2.57 -1.10 1.17; Ga 0.49 0.21 -2.99; Zn -2.31 0.54 2.21; O -0.09 3.24 0.51; In 1.01 -2.62 1.70; O -2.62 -1.48 -1.42; Zn 2.59 0.71 2.02", "imaginary_wavenumber_cm⁻¹": 94}, "end": {"metals_about_the_emptied_site": "InGaZn"}, "end_over_the_start_eV": {"r²SCAN": 0.09, "HSE06": 0.24, "DD-PBE0": 0.31, "HISS": 0.58, "HSE06, relaxed": 0.24}, "barrier_eV": {"r²SCAN": 1.02, "HSE06": 1.12, "DD-PBE0": 1.18, "HISS": 1.43, "HSE06, relaxed": 1.13}, "barrier's_range_across_methods": {"eV": 0.41, "percent_of_their_mean": 35}, "zero-point_change_eV": -0.09, "rates": {"100 °C": {"prefactor_THz": 79.0, "log10_of_the_rate_per_second": {"r²SCAN": 0.1, "HSE06": -1.2, "DD-PBE0": -2.1, "HISS": -5.4, "HSE06, relaxed": -1.4}, "range_in_decades": 5.5}, "250 °C": {"prefactor_THz": 55.0, "log10_of_the_rate_per_second": {"r²SCAN": 3.9, "HSE06": 3.0, "DD-PBE0": 2.4, "HISS": 0.0, "HSE06, relaxed": 2.8}, "range_in_decades": 3.9}, "400 °C": {"prefactor_THz": 47.0, "log10_of_the_rate_per_second": {"r²SCAN": 6.0, "HSE06": 5.3, "DD-PBE0": 4.8, "HISS": 3.0, "HSE06, relaxed": 5.2}, "range_in_decades": 3.1}}}, {"hop": "the vacancy moves", "saddles_on_the_way": 1, "film's_change": {"furthest_move": "O by 2.94 Å", "move_over_0.5_Å": "3 O, 2 Ga and 1 Zn", "bonds_broken": "2 In–O, 2 Ga–O and 3 Zn–O", "bonds_made": "2 In–O, 4 Ga–O and 3 Zn–O"}, "saddle": {"its_unstable_mode_moves_most": "O", "moving_O's_metals": "Ga at 1.76 Å (4 O), Zn at 1.90 Å (4 O)", "atoms_within_3.5_Å_of_the_moving_O_xyz": "O 0.00 0.00 0.00; Ga 1.30 -0.46 -1.09; Zn -0.39 0.87 1.64; Zn -1.60 -1.46 1.40; O -2.35 0.31 1.19; In -0.56 2.62 -0.81; O -1.72 1.23 -1.87; O 2.96 -0.28 -0.30; O 1.09 -0.01 -2.84; Zn -2.97 0.44 -0.67; O -0.07 -0.38 3.09; O -0.12 2.77 1.47; O 1.16 -2.39 -1.72", "imaginary_wavenumber_cm⁻¹": 180}, "end": {"metals_about_the_emptied_site": "InGaZn"}, "end_over_the_start_eV": {"r²SCAN": 0.33, "HSE06": 0.31, "DD-PBE0": 0.34, "HISS": 0.43, "HSE06, relaxed": 0.33}, "barrier_eV": {"r²SCAN": 1.33, "HSE06": 1.47, "DD-PBE0": 1.54, "HISS": 1.78, "HSE06, relaxed": 1.49}, "barrier's_range_across_methods": {"eV": 0.45, "percent_of_their_mean": 30}, "zero-point_change_eV": -0.1, "rates": {"100 °C": {"prefactor_THz": 2100.0, "log10_of_the_rate_per_second": {"r²SCAN": -2.6, "HSE06": -4.6, "DD-PBE0": -5.4, "HISS": -8.7, "HSE06, relaxed": -4.8}, "range_in_decades": 6.1}, "250 °C": {"prefactor_THz": 1500.0, "log10_of_the_rate_per_second": {"r²SCAN": 2.4, "HSE06": 1.0, "DD-PBE0": 0.4, "HISS": -2.0, "HSE06, relaxed": 0.8}, "range_in_decades": 4.4}, "400 °C": {"prefactor_THz": 1300.0, "log10_of_the_rate_per_second": {"r²SCAN": 5.2, "HSE06": 4.1, "DD-PBE0": 3.6, "HISS": 1.8, "HSE06, relaxed": 4.0}, "range_in_decades": 3.4}}, "notes": ["Its prefactor is unusually large, as the modes are much softer at the saddle. The harmonic rate may be too high."]}]}, {"charge": "0", "start": {"vacant_O_site_in_the_perfect_film": {"its_metals_(and_how_many_O_each_has)": "Ga at 1.84 Å (4 O), Ga at 1.86 Å (5 O), Zn at 2.04 Å (4 O)", "Bader_charge_e": -1.31, "electron's_potential_energy_over_the_mean_at_O_eV": -0.14}, "trapped_electrons": {"of_the_highest_filled_level": "Ga with 3 O has 11% (and gains 0.63 e), Ga with 4 O has 11% (and gains 0.61 e)", "closest_of_those_metals": "Ga–Ga at 2.68 Å, against 3.25 in the perfect film"}}, "search": "13 relaxations at neighbouring places, 15 NEBs and 19 saddles", "ionising": "It can give electrons to the conduction band. In r²SCAN the lowest such way found has its top 0.72 eV over the start. That is only an upper bound, and has no rate, since the band lies well over its true edge at this k-point. That way is lower than any hop that was found at this charge, so in r²SCAN it would probably ionise first.", "hops": [{"hop": "the vacancy moves", "saddles_on_the_way": 1, "film's_change": {"furthest_move": "O by 1.94 Å", "move_over_0.5_Å": "2 O, 2 Zn and 1 Ga", "bonds_broken": "1 Zn–O", "bonds_made": "1 In–O, 2 Ga–O and 1 Zn–O"}, "saddle": {"its_unstable_mode_moves_most": "O", "moving_O's_metals": "Ga at 1.79 Å (4 O), Ga at 1.81 Å (3 O)", "atoms_within_3.5_Å_of_the_moving_O_xyz": "O 0.00 0.00 0.00; Ga 0.90 -0.81 -1.32; Ga 0.49 0.38 1.70; Ga -0.68 -2.05 1.27; O -0.55 -0.90 -2.51; O 1.22 -2.44 -0.51; O 0.32 2.27 1.95; O 2.35 0.66 1.95; O -1.94 -2.45 -0.03; O -2.21 2.26 0.14; O 2.48 -0.28 -2.06; Zn -2.35 0.40 -2.54"}, "end": {"trapped_electrons": {"of_the_highest_filled_level": "Ga with 3 O has 23% (and gains 0.79 e), Zn with 4 O has 16% (and gains 0.34 e)", "closest_of_those_metals": "Ga–Zn at 2.59 Å, against 3.50 in the perfect film"}, "metals_about_the_emptied_site": "Ga2Zn"}, "end_over_the_start_eV": {"r²SCAN": 0.6, "HSE06": 0.65, "DD-PBE0": 0.66, "HISS": 0.68, "HSE06, relaxed": 0.64}, "barrier_eV": {"r²SCAN": 1.2, "HSE06": 1.24, "DD-PBE0": 1.25, "HISS": 1.33, "HSE06, relaxed": 1.17}, "barrier's_range_across_methods": {"eV": 0.15, "percent_of_their_mean": 12}, "notes": ["It has no rates, as the start or the saddle has another imaginary mode, or the saddle none."]}]}], "note_on_the_runs": "A run of rough relaxations has up to four, with the time of all and the steps of the longest.", "run_times": ["rough r²SCAN relaxations of a search, in our DFT code, 7 runs (161 atoms): 52 to 514 s each on 8 vCPUs (AMD EPYC).", "rough r²SCAN bands, with their saddles and descents, in our DFT code, 41 runs (161 atoms): 136 to 1,435 s each on 8 vCPUs (AMD EPYC, Intel Xeon).", "r²SCAN saddle search and single point, in our DFT code, 5 runs (161 atoms): 202 to 383 s each on 8 vCPUs (AMD EPYC).", "single points in HSE06, DD-PBE0, HISS, with the search for lower states, in our DFT code, 8 runs (161 atoms): 36 to 63 s each on one H200.", "HSE06 saddle search and single point, in our DFT code, 4 runs (161 atoms): 29 to 47 s each on one H200.", "r²SCAN relaxation and single point, in our DFT code, 4 runs (161 atoms): 210 to 276 s each on 8 vCPUs (AMD EPYC).", "HSE06 relaxation and single point, in our DFT code, 3 runs (161 atoms): 20 to 26 s each on one H200.", "the whole cell's rough r²SCAN force constants, by finite differences, in our DFT code, 6 runs (161 atoms): 149 to 185 s each on one H200.", "HSE06 relaxation and single point, in our DFT code (161 atoms): 23 s on one H100.", "the whole cell's rough r²SCAN force constants, by finite differences, in our DFT code, 2 runs (161 atoms): 187 to 194 s each on one H100.", "single points in r²SCAN, HSE06, DD-PBE0, HISS, with the search for lower states, in our DFT code, 4 runs (161 atoms): 41 to 47 s each on one H100."]}